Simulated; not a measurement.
{"formula": "Tl2CmP2S7", "space_group": "C2/m", "property": "magnetic ordering temperature, exchange couplings and magnons", "method": {"name": "r²SCAN+rVV10 fit to collinear orders' energies, with a classical Monte Carlo", "program": "The DFT code and UppASD 6.0.2", "known_error": "Our tests had too few crystals with such spins to give its error."}, "notes": ["These values belong to the calculated collinear order, which may well not be the real one, and another order would have others.", "The couplings are from the energies of collinear orders, with the relaxed crystal held. 14 runs were made, in cells of up to 48 atoms. The k-meshes have 8 to 16 points.", "The Curie–Weiss temperature is much rougher than an ordering temperature, and can have the wrong sign where couplings compete.", "With the same couplings, quantum spins S would have mean-field and Curie–Weiss temperatures (S + 1)/S times as large as these classical ones.", "The remaining notes are on the crystal's structure and ground state.", "Nearly all the compounds of Cm from which the hull is built are copies of like elements' compounds, so a missing competing phase is likelier than usual.", "The gap in r²SCAN+rVV10 is typically 20 to 30% too narrow, by our tests.", "r²SCAN+rVV10 can choose the wrong magnetic order, or give one to a crystal that really has none."], "caution": "Some of these results are doubtful; see the notes after them.", "structure": {"cell": {"a": 20.521, "b": 6.628, "c": 9.274, "beta": 108.58}, "sites": [["Tl", "4i", 0.0126, 0, 0.2584], ["Tl", "4i", 0.3189, 0, 0.6874], ["Cm", "4i", 0.3428, 0, 0.1618], ["P", "4i", 0.1644, 0, 0.057], ["P", "4i", 0.4507, 0, 0.5235], ["S", "4i", 0.2186, 0, 0.9048], ["S", "4i", 0.2301, 0, 0.274], ["S", "4i", 0.4781, 0, 0.7504], ["S", "8j", 0.1004, 0.25, 0.5799], ["S", "8j", 0.1017, 0.2461, 0.0195]], "relaxed_in": "r²SCAN+rVV10", "starting_structure": "a guess, made by putting other elements into another crystal's structure, with its cell estimated from like compounds, by learned potentials and a fit to DFT's volumes"}, "values": {"neel_temperature_K": null}, "ground_state": {"method": "r²SCAN+rVV10", "program": "dft", "energy_above_hull_meV_per_atom": 0, "magnetic_order": "antiferromagnetic", "kind_of_order_is_decided_in_this_method": false}, "notes_on_the_results": {"notes": ["Because of the f moments of Cm, none of the figures below is given as a value.", "They are fitted to E = −Σ J e·e over pairs of unit vectors, so a positive J favours parallel spins. There are 6 couplings, out to 9.3 Å, which take in those of longer bonds. Of the couplings, 1 is too small to tell from none, and taken as none. The fit misses the energies by 0.01 meV per spin, where those energies span 0.44 meV per spin. The spins are Cm 7.0 μB, by the orders' net moments. Spin–orbit coupling is left out, and the functional describes the f moments of Cm badly, so what follows may be far from the truth. One of the orders lies 0.05 meV per spin below the calculated order.", "The chief couplings in meV, each with the first atom's number of such neighbours and how their spins lie: Cm–Cm −0.19 (2 at 5.22 Å, opposed), −0.10 (2 at 6.63 Å, parallel), +0.05 (1 at 7.43 Å, opposed), −0.01 (1 at 7.93 Å, opposed), 0.00 (2 at 8.95 Å, opposed).", "All of one atom's couplings add up to: Cm +0.14 meV. In such a sum each counts as positive where it favours this order. In the model, parallel spins lie 0.34 meV per spin above this order, with the structure held.", "Cooled in UppASD, the model ends in a spiral or canted state, 0.10 meV per spin below this order. That gain is 57.6% of the cooled state's energy. In that state the Cm–Cm pairs at 5.22 Å that are opposed in this order have a mean cosine of −0.50, and the Cm–Cm pairs at 6.63 Å that are parallel in this order have a mean cosine of −0.50.", "In a classical Monte Carlo (UppASD) the cooled state orders at 0.41 K, against 1.3 K in mean field. That state isn't the collinear order that was calculated. In one direction its order has next to no stiffness, since its layers or chains are hardly coupled or since couplings cancel, and a lone layer or chain of such spins never quite orders. So the Monte Carlo's figure is only an estimate: the temperature at which the order spreads across the finite sample that was simulated, or across one of its layers. Whether and where the real crystal orders would depend on its anisotropy and on quantum fluctuations, which are left out. The Curie–Weiss temperature is −2.1 K for these classical spins.", "The remaining notes are on the crystal's structure and ground state.", "The magnetic order is undecided, since the lowest states are too close to rank with confidence.", "The gap depends on the order: in r²SCAN+rVV10 and on the same k-points, another state, with a net moment of 7.0 μB per formula unit, has a gap that is 0.10 eV narrower."]}, "run_times": {"this_property": ["r²SCAN+rVV10 single point, 14 runs (spin-polarised): from 48 s (24 atoms, 16 k-points) to 3.8 min (48 atoms, 10 k-points) on 16 vCPUs, summing to 22 min.", "UppASD, classical Heisenberg Monte Carlo temperature scan with the model's ground state (2 spins and 8 couplings per cell, supercells of some thousands of spins): 34 s on 16 vCPUs (Intel Xeon).", "Together these used 5.9 vCPU-hours."]}}